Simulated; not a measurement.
{"film": "amorphous In–Sn–Zn oxide (In:Sn:Zn = 3:1:2)", "defect": "an oxygen vacancy", "series": "Oxygen vacancies in amorphous In–Sn–Zn oxide (In:Sn:Zn = 3:1:2), from site to site", "method": "Plane-wave PAW DFT in our DFT code, at the one k-point (¼, ¼, ¼) and at the film's own fixed lattice. r²SCAN found the structures, with the middle of a smooth cutoff at 330 eV in the searches and then at 540 eV. HSE06, DD-PBE0 and HISS are single points at those structures, at 510 eV. DD-PBE0 has 1/ε∞ = 0.251 of exact exchange, by the film's calculated ε∞, and HISS is a double range-separated hybrid. An even number of electrons was relaxed without spin, and then tested for a lower magnetic state in r²SCAN, but in the hybrids only at saddles with a narrow gap. \"HSE06, relaxed\" is no single point, but has each structure converged again in HSE06. At each charge DFT relaxed starting structures about the site, and for a full shell that stayed there a learned potential proposed more. The lowest form at the site was taken, which needn't be the lowest in the cell. Where hops were searched, it then settled, step by step, into any lower minimum that it reaches with its electrons kept, either over less than 0.2 eV or, if that minimum is no hop away, by a way no higher than its lowest hop. Values are for the settled form unless they say otherwise. A vacancy lies at that O site of the perfect film which is left over when all O are matched to those by the least movement, so it can move while trapped electrons stay on some of the same metals. An ionised one often settles at another site, and its main level then includes that move. Annealing, which wasn't done, would let an ionised one find lower sites and the glass close up further about it, and so raise its levels. Where no other start held two electrons, some moved metals or an O by 1 to 3 Å to make room for them, and how fast such a form arises is unknown. A hop moves an O or H by over 1.5 Å to another site, or changes what an H is bonded to. It keeps any trapped electrons at every minimum and saddle on its way, and in r²SCAN has a barrier back of at least 0.15 eV. Its barrier is r²SCAN's highest saddle over the start, with no zero-point energy or correction for images. Where it has several, those within 0.1 eV of that one were tested too, and some lower ones, as where its prefactor is large. Its rate adds the waiting time over any of them that lengthens the wait by a quarter or more in some method. An untested one may still be the slowest. A rate is along that one way, and counts no time in any minimum but the start. A hop's end may fall further. A single hop may be undone, so these aren't the activation energies of diffusion. Climbing-image nudged elastic bands (NEBs) ran towards the likeliest neighbouring minima. A saddle was sought at each hump, and any that converged was relaxed down both sides, until saddles, or NEBs with no hump, joined the two ends, or a few rounds had run. The lowest hops found are given, with each sort of end in turn. Rates are from harmonic transition-state theory with quantum modes and no thermal expansion, times Skodje and Truhlar's tunnelling factor for a parabolic barrier. A prefactor is one saddle's rate divided by exp(−barrier/kT), so it includes the zero-point energy, which the barrier leaves out. Every method's rate has r²SCAN's prefactor, in which any other mode within 15 cm⁻¹ of zero counts as 15. The modes are the whole cell's, at the lower cutoff. Structures and charges are r²SCAN's. A metal counts as bonded to O and to H within 2.65 and 2.45 Å for In, 2.6 and 2.35 Å for Sn and 2.5 and 2.25 Å for Zn. A bond to O is broken or made if it passes that by 0.15 Å on both sides. Coordinates are in Å from the O, the vacant site, the H or the middle of two H.", "film's_making": "The film is modelled by 6 cubic and periodic cells of 145 atoms, with no surface and no hydrogen of their own. They're fully oxidised (In at +3, Sn at +4, Zn at +2), so no cation dopes them, and they have no carriers. A learned potential cooled each from a melt, at 30 K/ps from 1,900 to 700 K, at no pressure. Its cations began mixed at random, and cells so small can't show whether they would separate. r²SCAN relaxed the cells to zero pressure, though a cube keeps a shear stress, mostly of 1 to 2 GPa, and aged them: it put a vacancy (neutral, and +2) or a proton at each O, or a hydride beside each metal atom, relaxed, undid that and relaxed again, and kept forms that were over 0.04 eV lower with no O–O or metal–metal bond. A wider search can still find lower ones. A sputtered or ALD film isn't made so, and its structure may differ.", "known_errors": "A random sample of defects was repeated, across some tens of amorphous oxides of In or Sn with various other cations. At the same structures, 55 r²SCAN barriers differed in VASP by 0.04 eV (root mean square; 5% of their mean). Against the RPA at the same structures, 227 barriers differed by 14% of their mean in r²SCAN, 8% in HSE06, 7% in DD-PBE0 and 18% in HISS (root mean squares). On average r²SCAN's were 7% lower, and HISS's 7% higher. The following tests are of the same methods in amorphous In–Ga–Zn oxides, and not in this film. At 34 sites r²SCAN's search was repeated with twice the effort and another seed. Of their 50 lowest barriers, 37 stayed within 0.05 eV. The rest moved by a median of 24%, and three several-fold, mostly as the defect began in another form. At the full cutoff and with opposite finite differences, 12 hops' r²SCAN prefactors moved by 0.08 of a decade (root mean square; 20%), but the harmonic approximation itself wasn't tested. Converged again in cells eight times as large, in r²SCAN at the lower cutoff, 61 barriers moved by 0.10 eV (root mean square; 12% of their mean), and most where the defect rearranges the film widely. Nine more had saddles whose filled level lay over r²SCAN's conduction edge or within 0.3 eV of it, and at least four of those ionised. Even with their electrons kept at the defect, the nine fell by 25% on average (17% in HSE06 at those structures), and two by over 75%. ", "lab_check": "Nothing that this method gives for defects in this film has been checked against measurements. Against six measured amorphous oxides with Sn or Mg, HSE06's gaps were on average 31% too narrow, and HISS's and DD-PBE0's 12 and 15% off (root mean squares). What follows is of the same method in oxides of In, Ga and Zn alone. We found no measured barrier or rate that is known to be this defect's, so these values are unchecked. Models of films' anneals and transistors' drift that were built on like calculations have missed their tests against measurements.", "cell": {"atoms": "In30 Sn10 Zn20 O85", "side_Å": 12.26, "film's_density_g/cm³": 6.55}, "site": "cell 1, site 123 (In3), an O that was chosen at random, apart from its cell's others", "charges": [{"charge": "+2", "start": {"vacant_O_site_in_the_perfect_film,_which_isn't_the_chosen_one": {"its_metals_(and_how_many_O_each_has)": "Zn at 2.06 Å (4 O), In at 2.13 Å (6 O), In at 2.15 Å (5 O)", "Bader_charge_e": -1.28, "electron's_potential_energy_over_the_mean_at_O_eV": 0.86}}, "search": "20 relaxations at neighbouring places, 38 NEBs and 34 saddles", "hops": [{"hop": "the vacancy moves", "saddles_on_the_way": 2, "film's_change": {"furthest_move": "O by 2.35 Å", "move_over_0.5_Å": "5 O, 1 Zn and 1 In", "bonds_broken": "2 In–O and 3 Zn–O", "bonds_made": "3 In–O and 1 Zn–O"}, "saddle": {"its_unstable_mode_moves_most": "O", "moving_O's_metals": "Zn at 1.97 Å (4 O), In at 2.09 Å (5 O), In at 2.09 Å (5 O)", "atoms_within_3.5_Å_of_the_moving_O_xyz": "O 0.00 0.00 0.00; Zn -1.10 0.35 1.59; In -0.33 -2.06 -0.18; In 1.15 1.32 -1.15; O -0.90 -1.63 1.93; O 0.31 1.34 2.45; In 2.06 0.29 1.93; O 2.79 0.81 0.10; O 0.08 0.75 -2.84; O -0.04 2.93 -0.37; O -0.14 -2.16 -2.20; O -2.73 -1.13 -0.91; In -1.59 -0.77 -2.71; O 1.30 -2.96 0.85; Zn -1.99 2.71 -0.49", "imaginary_wavenumber_cm⁻¹": 80}, "end": {"metals_about_the_emptied_site": "In3Zn"}, "end_over_the_start_eV": {"r²SCAN": 0.62, "HSE06": 0.64, "DD-PBE0": 0.64, "HISS": 0.69, "HSE06, relaxed": 0.65}, "barrier_eV": {"r²SCAN": 0.86, "HSE06": 0.92, "DD-PBE0": 0.92, "HISS": 0.93, "HSE06, relaxed": 0.94}, "barrier's_range_across_methods": {"eV": 0.08, "percent_of_their_mean": 9}, "repeats": [{"method": "Exact exchange with RPA correlation in our DFT code, on r²SCAN's orbitals, with a screening cutoff of 200 eV and at the same k-point and structures. The program warns of so coarse a mesh, but in one InGaZnO₄ cell a 2×2×2 one moved a level and two barriers by under 0.01 eV (about 1% of a barrier).", "barrier_eV": 0.96}], "zero-point_change_eV": 0.01, "rates": {"100 °C": {"prefactor_THz": 0.64, "log10_of_the_rate_per_second": {"r²SCAN": 0.2, "HSE06": -0.6, "DD-PBE0": -0.6, "HISS": -0.7, "HSE06, relaxed": -0.8}, "range_in_decades": 1.1}, "250 °C": {"prefactor_THz": 0.69, "log10_of_the_rate_per_second": {"r²SCAN": 3.6, "HSE06": 3.0, "DD-PBE0": 3.0, "HISS": 2.9, "HSE06, relaxed": 2.8}, "range_in_decades": 0.8}, "400 °C": {"prefactor_THz": 0.72, "log10_of_the_rate_per_second": {"r²SCAN": 5.4, "HSE06": 5.0, "DD-PBE0": 5.0, "HISS": 4.9, "HSE06, relaxed": 4.8}, "range_in_decades": 0.6}}}, {"hop": "the vacancy moves", "saddles_on_the_way": 2, "at_the_highest": "a rearrangement on the way", "film's_change": {"furthest_move": "O by 2.12 Å", "move_over_0.5_Å": "6 O, 2 Zn and 2 In", "bonds_broken": "4 In–O, 1 Sn–O and 4 Zn–O", "bonds_made": "6 In–O and 4 Zn–O"}, "saddle": {"its_unstable_mode_moves_most": "O", "moving_O's_metals": "Sn at 2.09 Å (6 O), In at 2.24 Å (6 O), In at 2.46 Å (5 O), In at 2.59 Å (5 O)", "atoms_within_3.5_Å_of_the_moving_O_xyz": "O 0.00 0.00 0.00; Sn -0.15 0.52 2.02; In -1.19 1.73 -0.76; In 2.39 0.30 -0.49; In -1.88 -1.75 0.35; O -1.54 1.87 1.35; O 0.68 -1.43 2.37; O -1.91 -0.61 2.04; O 0.58 2.88 -0.74; O 2.34 -1.81 -0.79; O 1.28 1.90 2.13; O 1.84 0.26 -2.58; In 1.41 -2.74 0.79; O -1.37 1.13 -2.76; O -0.59 -3.34 0.18"}, "end": {"metals_about_the_emptied_site": "In2Sn"}, "end_over_the_start_eV": {"r²SCAN": 0.87, "HSE06": 0.78, "DD-PBE0": 0.78, "HISS": 0.56, "HSE06, relaxed": 0.78}, "barrier_eV": {"r²SCAN": 1.3, "HSE06": 1.37, "DD-PBE0": 1.38, "HISS": 1.42, "HSE06, relaxed": 1.38}, "barrier's_range_across_methods": {"eV": 0.12, "percent_of_their_mean": 8}, "notes": ["It has no rates, as the start or the saddle has another imaginary mode, or the saddle none."]}, {"hop": "the vacancy moves", "saddles_on_the_way": 1, "film's_change": {"furthest_move": "O by 2.66 Å", "move_over_0.5_Å": "4 O, 1 Zn and 1 In", "bonds_broken": "3 In–O, 1 Sn–O and 2 Zn–O", "bonds_made": "2 In–O and 1 Zn–O"}, "saddle": {"its_unstable_mode_moves_most": "O", "moving_O's_metals": "In at 2.04 Å (5 O), In at 2.07 Å (5 O), Zn at 2.22 Å (5 O), Zn at 2.43 Å (4 O)", "atoms_within_3.5_Å_of_the_moving_O_xyz": "O 0.00 0.00 0.00; In -0.80 -0.54 1.80; In 1.86 -0.65 -0.64; Zn 0.92 1.91 0.64; Zn -1.59 1.81 -0.26; O -0.94 1.74 1.57; O 0.05 2.35 -1.21; O 0.95 -2.53 -0.99; O 0.99 -1.86 2.00; O 2.72 1.35 -0.23; O -2.88 -0.75 0.98; O 1.73 -0.28 -2.62; In 0.57 1.38 -3.01; In -3.13 -0.73 -1.14", "imaginary_wavenumber_cm⁻¹": 81}, "end": {"metals_about_the_emptied_site": "In2SnZn"}, "end_over_the_start_eV": {"r²SCAN": 0.84, "HSE06": 0.73, "DD-PBE0": 0.73, "HISS": 0.6, "HSE06, relaxed": 0.75}, "barrier_eV": {"r²SCAN": 1.33, "HSE06": 1.17, "DD-PBE0": 1.18, "HISS": 1.05, "HSE06, relaxed": 1.19}, "barrier's_range_across_methods": {"eV": 0.28, "percent_of_their_mean": 24}, "zero-point_change_eV": 0.05, "rates": {"100 °C": {"prefactor_THz": 0.11, "log10_of_the_rate_per_second": {"r²SCAN": -6.9, "HSE06": -4.8, "DD-PBE0": -4.8, "HISS": -3.1, "HSE06, relaxed": -5.1}, "range_in_decades": 3.8}, "250 °C": {"prefactor_THz": 0.15, "log10_of_the_rate_per_second": {"r²SCAN": -1.6, "HSE06": -0.1, "DD-PBE0": -0.2, "HISS": 1.1, "HSE06, relaxed": -0.3}, "range_in_decades": 2.7}, "400 °C": {"prefactor_THz": 0.17, "log10_of_the_rate_per_second": {"r²SCAN": 1.3, "HSE06": 2.4, "DD-PBE0": 2.4, "HISS": 3.4, "HSE06, relaxed": 2.3}, "range_in_decades": 2.1}}}]}, {"charge": "0", "start": {"vacant_O_site_in_the_perfect_film": {"its_metals_(and_how_many_O_each_has)": "In at 2.02 Å (5 O), In at 2.04 Å (4 O), In at 2.05 Å (5 O)", "Bader_charge_e": -1.26, "electron's_potential_energy_over_the_mean_at_O_eV": -0.04}, "trapped_electrons": {"of_the_highest_filled_level": "In with 4 O has 14% (and gains 0.56 e), In with 4 O has 10% (and gains 0.34 e), In with 4 O has 8% (and gains 0.23 e)", "closest_of_those_metals": "In–In at 2.90 Å, against 3.32 in the perfect film"}}, "search": "14 relaxations at neighbouring places, 18 NEBs and 14 saddles", "ionising": "It can give electrons to the conduction band. In r²SCAN the lowest such way found has its top 0.81 eV over the start. That is only an upper bound, and has no rate, since the band lies well over its true edge at this k-point.", "hops": "None with a converged saddle and its electrons trapped all the way was found within about 3.5 eV, which doesn't show that there is none.", "notes": ["The search went on past any minimum in which its electrons stayed on the same two metals, or in the same lone pair of a Sn, Sb or Ge, and counted that as its own site."]}], "note_on_the_runs": "A run of rough relaxations has up to four, with the time of all and the steps of the longest.", "run_times": ["rough r²SCAN relaxations of a search, in our DFT code, 11 runs (144 atoms): 317 to 1,350 s each on 4 vCPUs (AMD EPYC, Intel Xeon).", "rough r²SCAN bands, with their saddles and descents, in our DFT code, 56 runs (144 atoms): 118 to 3,268 s each on 4 vCPUs (AMD EPYC, Intel Xeon).", "r²SCAN saddle search and single point, in our DFT code, 4 runs (144 atoms): 439 to 541 s each on 8 vCPUs (Intel Xeon).", "single points in HSE06, DD-PBE0, HISS, with the search for lower states, in our DFT code, 6 runs (144 atoms): 35 to 58 s each on one H100.", "HSE06 saddle search and single point, in our DFT code, 3 runs (144 atoms): 26 to 37 s each on one H100.", "r²SCAN relaxation and single point, in our DFT code, 3 runs (144 atoms): 273 to 788 s each on 8 vCPUs (Intel Xeon).", "HSE06 relaxation and single point, in our DFT code, 3 runs (144 atoms): 20 to 28 s each on one H100.", "the whole cell's rough r²SCAN force constants, by finite differences, in our DFT code, 4 runs (144 atoms): 130 to 212 s each on one H100.", "single point with r²SCAN, then the RPA, in our DFT code, 2 runs (144 atoms): 73 to 77 s each on one H100."]}